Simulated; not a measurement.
{"reaction": "SiH2Cl2 + SiH2 → SiH3SiHCl2", "what": "Insertion in the gas: SiH2 inserts into the Si–H bond.", "about": "One reaction of two uncharged molecules in the gas. The first is a precursor for atomic layer or chemical vapour deposition, a fragment of one or the product of its earlier exchanges, and the other a co-reactant, etchant, by-product or radical that it may meet. Such reactions run where doses overlap, and are only analogues of those on a surface. The reaction was listed by rule, so the same pair may react faster in another way, and its molecules may never have been made. Each is taken as a monomer, though some, such as BH3 and many of Al's, dimerise. Formulas show which atoms are joined, and no multiple bonds.", "method": {"program": "PySCF 2.15.1, in Gaussian basis sets with density fitting. Elements beyond Kr have scalar-relativistic core potentials, and lighter ones no relativity.", "search": "The learned potential OrbMol-v2 searched each molecule's shapes, conformers and spins. It sought the path from random guesses with the bonds half made, and by drawing the free molecules together, and followed each saddle down on both sides. Isomers of one complex are taken to interconvert freely.", "structures": "The lowest few forms of each molecule and the lowest path's saddles were relaxed in ωB97X-D3(BJ), in def2-TZVP with def2-SVP on C and H. So were that path's intermediates, and the reactants' complex and the deepest one where the potential binds them by over 34 kJ/mol, in one whole spin. That functional also gave the harmonic vibrations (by finite differences), the dipoles, the Mayer bond orders and the Hirshfeld charges, whose free atoms are spherical, spin-restricted Hartree–Fock ones.", "energies": "Single points on those structures in def2-TZVPD, with no counterpoise correction. ωB97M-V is the main method, and each molecule has the spin that is lowest in it. Open shells are unrestricted, and so is a singlet saddle, pair's complex or molecule with a partly filled d shell, where ωB97X-D3(BJ) finds that lower. Those states were tested for stability only in that functional, from which the others start. The d⁰ molecules of Cr, Ru and Os were tested too, unless a doubt says otherwise, but are taken as open shells only where all four functionals prefer that by 8 kJ/mol or more, since exact exchange favours it. Other singlet molecules are restricted and untested. r²SCAN has no exact exchange, and usually puts barriers too low. Spin–orbit coupling is left out, but for the levels of free O, OH and halogen atoms, which are from separate first-order PBE0 runs in our DFT code.", "CCSD(T)": "On restricted Hartree–Fock orbitals with a frozen core, in def2-TZVPP, plus MP2's change on going to def2-QZVPP. It isn't extrapolated to a complete basis. Transition metals' outer s and p shells, and the d shells of Ga to Br and In to I, are correlated in these valence bases with no counterpoise correction, which overbinds their saddles and complexes (by up to 26 kJ/mol, or 39%, in a few tests in MP2).", "thermal_terms": "Ideal gases at 1 bar, of rigid rotors with unscaled harmonic vibrations, each in one conformer. The entropy of modes under about 100 cm⁻¹ is damped by Grimme's formula. All the methods share these terms.", "rates": "Transition-state theory from the free reactants over each saddle, with Eckart's tunnelling. That is in series with their meeting, as hard spheres 5 Å across, and with the products' parting, by detailed balance with such a meeting (or for a single product, with its falling apart at kT/h). They're forward rates, in the limit of high pressure, with any complex in a steady state. An error of 10 kJ/mol changes one eightfold at 300 °C. The shared entropies' error can be tenfold too, and isn't in the spread."}, "known_errors": ["Against measurements on small molecules, ωB97M-V missed three of our five marks. Its reaction enthalpies are off by 7 kJ/mol on average (8%) in 27 cases with no transition metal, which passed, and by 20 (24%) in 14 with one, which missed. Its 16 rates of abstraction are off threefold on average, which passed. Its 12 other rates are off twentyfold, and their changes between like cases by 106%, which missed. The worst are its only two of transition metals: Ti(NMe2)4 with NH3 is ten million times too slow, for no known reason, and Fe(CO)4 with H2, which changes spin, 20,000 times too fast. Its 20 activation energies are off by 7 kJ/mol (42%), which missed. In that order CCSD(T), which lacks that Ti case, is off by 6%, 16%, elevenfold, eightfold and 21%. Four more cases have no calculated rate. Nearly all the rates are of silanes and germanes, and none is of Mo, W, Ru, Rh or Ir, nor of an exchange between centres, a silylation, an addition to an oxo or a transfer of O.", "In 47 random cases with a rate, most of them small, a separate search from other random starts gave one over ten times higher in 1 (2%), by 300,000 times, and over ten times lower in 2.", "DFT refines only the potential's lowest saddle for a stage, unless that fails. "], "molecules": {"SiH2Cl2": {"spin": "singlet", "reacting_bonds": ["Si–H 1.47 Å, order 0.94"], "charges_e": ["Si +0.35"], "dipole_D": 1.23, "symmetry_number": 2}, "SiH2": {"spin": "singlet", "dipole_D": 0.27, "symmetry_number": 2}, "SiH3SiHCl2": {"spin": "singlet", "reacting_bonds": ["Si–Si 2.32 Å, order 0.93", "Si–H 1.49 Å, order 0.95"], "charges_e": ["Si +0.26", "Si +0.21"], "dipole_D": 1.58, "symmetry_number": 1}}, "the_parted_bond_in_the_product": "Si–H 3.15 Å, order 0.00", "reaction_enthalpy_at_298_K_kJ_mol": {"ωB97M-V": -217.8, "PW6B95-D3(BJ)": -232.6, "PBE0-D3(BJ)": -246.9, "r²SCAN-D4": -249.8, "CCSD(T)": -221.8, "range": "32.0 kJ/mol, 14% of their mean size", "signs": "agree"}, "of_which_zero_point_kJ_mol": 13.5, "reaction_entropy_at_298_K_J_mol_K": -142.2, "ωB97M-V_reaction_free_energy_at_1_bar_kJ_mol": {"100 °C": -164.4, "200 °C": -149.8, "300 °C": -135.4, "400 °C": -121.1}, "paths": [{"whole_spin": "singlet", "tries": 216, "path": "The lowest that one search found. A lower one may exist.", "another_search": "Those tries were in two searches, and the other's path is 2.2 powers of ten slower at 300 °C in ωB97M-V.", "stages": [{"no_barrier": "On the potential the free reactants can fall together into the product with no barrier. ωB97X-D3(BJ) single points at 25 places on that approach, from +0 to -265 kJ/mol over those molecules in their lowest spins, show none over 4 kJ/mol, though one between two of them wouldn't show, and that functional and basis tend to bind more than ωB97M-V does."}], "lowest_complexes_found": [{"what": "an intermediate with both the old and the new bonds, off the path that was found", "enthalpy_over_the_free_reactants_at_298_K_kJ_mol": {"ωB97M-V": -73.4, "PW6B95-D3(BJ)": -93.6, "PBE0-D3(BJ)": -102.4, "r²SCAN-D4": -106.8, "range": "33.4 kJ/mol, 36% of their mean size", "signs": "agree"}, "entropy_at_298_K_J_mol_K": -157.8, "parting": ["Si–H 1.87 Å, order 0.28"], "forming": ["Si–Si 2.39 Å, order 0.68", "Si–H 1.55 Å, order 0.67"], "other_bonds_between_the_two": ["Si–H 1.94 Å, order 0.24", "Si–H 1.94 Å, order 0.24"], "charge_on_the_first_reactants_atoms_e": -0.07}, {"what": "the reactants' complex", "enthalpy_over_the_free_reactants_at_298_K_kJ_mol": {"ωB97M-V": -36.9, "PW6B95-D3(BJ)": -45.6, "PBE0-D3(BJ)": -48.9, "r²SCAN-D4": -46.8, "range": "12.0 kJ/mol, 27% of their mean size", "signs": "agree"}, "entropy_at_298_K_J_mol_K": -136.1, "parting": ["Si–H 1.47 Å, order 0.95"], "forming": ["Si–Si 3.29 Å, order 0.09", "Si–H 3.34 Å, order 0.00"], "other_bonds_between_the_two": ["Cl–Si 2.49 Å, order 0.42"], "charge_on_the_first_reactants_atoms_e": 0.17}]}], "rates": {"caution": "Some of these results are doubtful; see the notes after them.", "no_saddle": "The methods enter only by the reaction's free energy, so their agreement says nothing of the rate's error.", "°C": [100, 200, 300, 400], "log10_rate_constant_cm3_per_molecule_and_s": {"hard spheres": [-9.3, -9.3, -9.2, -9.2]}, "ωB97M-V_log10_chance_per_collision": [0.0, 0.0, 0.0, 0.0], "ωB97M-V_limited_at_300_°C_by": "the reactants' meeting, so this is only a ceiling, and the need to line up can make the real rate far lower", "notes_on_the_results": {"caution": ["The other search's path has a saddle, whose enthalpy in ωB97M-V is -24 kJ/mol over the free reactants, and gives a log10 rate constant of -11.5 at 300 °C. The path here may go through as narrow a pass, whose entropy its ceiling leaves out, so the real rate may be as low as that."]}}, "doubts": ["A single product has to lose its energy in collisions, so at a reactor's low pressure the rate can be far lower, or the product may fall apart in another way.", "Some of these results are doubtful; see the notes after them."], "notes_on_the_results": {"doubts": ["The other search's path has a saddle, whose enthalpy in ωB97M-V is -24 kJ/mol over the free reactants, and gives a log10 rate constant of -11.5 at 300 °C. The path here may go through as narrow a pass, whose entropy its ceiling leaves out, so the real rate may be as low as that."]}, "run_times": ["search over shapes, conformers and spins, with the learned potential OrbMol-v2, 3 runs (3 to 8 atoms): 13 to 18 s each on 4 vCPUs (AMD EPYC, Intel Xeon).", "ωB97X-D3(BJ) relaxations and vibrations, and single points in four functionals, in PySCF, 2 runs (3 to 5 atoms): 13 to 66 s each on 4 vCPUs (AMD EPYC).", "ωB97X-D3(BJ) relaxations and vibrations, and single points in four functionals, in PySCF (8 atoms): 135 s on 8 vCPUs (AMD EPYC).", "search for a reaction's path, with the learned potential OrbMol-v2, 2 runs (8 atoms): 208 to 220 s each on 16 vCPUs (AMD EPYC).", "ωB97X-D3(BJ) single points along a path, in PySCF, 2 runs (8 atoms): 65 to 109 s each on 8 vCPUs (AMD EPYC, Intel Xeon).", "ωB97X-D3(BJ) saddle search and vibrations, and single points in four functionals, in PySCF (8 atoms): 1,299 s on 8 vCPUs (AMD EPYC).", "ωB97X-D3(BJ) relaxation of a complex, its vibrations, and single points in four functionals, in PySCF, 3 runs (8 atoms): 131 to 180 s each on 8 vCPUs (AMD EPYC, Intel Xeon).", "CCSD(T) in a triple-zeta basis, and MP2 in that and a quadruple-zeta one, in PySCF, 2 runs (8 atoms): 173 to 185 s each on 8 vCPUs (AMD EPYC).", "CCSD(T) in a triple-zeta basis, and MP2 in that and a quadruple-zeta one, in PySCF, 2 runs (3 to 5 atoms): 7 to 63 s each on 4 vCPUs (AMD EPYC)."]}